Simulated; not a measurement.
{"material": "P-3m1 PtS₂(0001) on Fd-3m ZnAl₂S₄(111)", "family": "junctions of semiconductors and insulators", "design": {"substrate": "ZnAl2S4", "film": "PtS2", "fit": 1}, "method": "One abrupt interface between two stoichiometric slabs in vacuum, at 0 K, with the film strained to the substrate. Indices are on the axes of each space group's standard setting. Each crystal was relaxed beforehand in r²SCAN+rVV10 in VASP. The learned potential PET-MAD ranked its faces and endings, and with D3 chose the arrangement, and but for magnetic metals and some other magnets set the film's thinning and inner displacements and each slab's far face, which DFT holds as they are. r²SCAN+rVV10 in our DFT code (PAW, 480 eV, dipole correction) relaxed up to 6 Å on each side of the interface, and the same atoms of each slab alone, for up to three pairs of endings. The values are those of the pair with the highest work of separation less the cost of its two cuts, which is the potential's less what the bare slabs gain in DFT. Band edges are those of the unstrained bulk crystals in HSE06, plus any spin–orbit shift from r²SCAN in VASP, lined up by the atoms' potentials in each slab's middle, and followed to the interface along any field there.", "check_against_measurements": {"summary": "The valence offsets were compared with published measurements on 103 pairs, whatever face was measured, and the conduction offsets on 40, many of them derived from measured gaps. They were 0.91 and 0.93 eV off (root mean square). Half of the valence offsets were within 0.38 eV, but 19 missed by over 1 eV, and the worst by 3.9 eV. Sorted afterwards, those with a face that is said to be made neutral by a partly filled plane, or with a warning of a field, did no better than predicting no change, and those with a gap of over 6 eV were about 1.2 eV off. The work and the dipole are unchecked. About a fifth of the library was added after this comparison: most of its magnets, ordered alloys and semimetals, every crystal of over 24 atoms, and those with Pr, Nd or a noble gas.", "properties": {"valence offset": {"bar": "missed, with a mean error in a change of 0.92 eV, against a bar of 0.35 and 1.76 for predicting no change", "least_change_taken_as_resolved": "0.95 eV"}, "conduction offset": {"bar": "missed, with a mean error in a change of 0.70 eV, against a bar of 0.35 and 1.42 for predicting no change", "least_change_taken_as_resolved": "0.95 eV"}}}, "known_limit": "Our DFT code often warns that a k-mesh, which is shifted off Γ, lacks the crystal's symmetry. For 107 bulk crystals with that warning, the HSE06 gaps were within 0.1 eV of VASP's. Its effect on the slabs is untested.", "warnings": ["Nothing tests how far the two crystals would react in time, or whether this interface could be grown. Other faces, endings or oxygen contents can give very different values."], "caution": "Some of these results are doubtful; see the notes after them.", "substrate": {"formula": "ZnAl2S4", "space_group": "Fd-3m", "lattice_lengths_A": [9.982, 9.982, 9.982], "face": "(111)", "cells_in_the_ending": 2, "outer_planes_before_relaxing": "Al, Zn₂ at 0.7 Å, S₈ at 1.5 Å, Al₆ at 2.9 Å", "on_the_relaxed_bare_face": "each element's outermost atom lies at a depth of 0.0 Å for Al, 0.6 Å for Zn and 0.7 Å for S", "hse06_gap_eV": 3.41, "r2scan_rvv10_gap_without_spin_orbit_coupling_eV": 2.87, "spin_orbit_coupling_included": true, "bare_ionisation_energy_eV": 6.08, "bare_electron_affinity_eV": 2.66}, "film": {"formula": "PtS2", "space_group": "P-3m1", "lattice_lengths_A": [3.556, 3.556, 5.094], "face": "(0001)", "cells_in_the_ending": 1, "outer_planes_before_relaxing": "S, Pt at 1.2 Å, S at 2.5 Å", "on_the_relaxed_bare_face": "each element's outermost atom lies at a depth of 0.0 Å for S and 1.3 Å for Pt", "note": "The lattice lengths are the unstrained crystal's, and the bare levels the strained film's.", "hse06_gap_eV": 1.2, "r2scan_rvv10_gap_without_spin_orbit_coupling_eV": 0.73, "spin_orbit_coupling_included": true, "bare_ionisation_energy_eV": 5.96, "bare_electron_affinity_eV": 4.76}, "fit": "8 cells of PtS₂(0001) on 2 of ZnAl₂S₄(111), with [11-20] along [1-10], in 86.3 Å² and 232 atoms; the film is strained by −0.8% and −0.8% in the plane and +1.2% along its normal", "values": {"valence_offset_eV": -0.02, "conduction_offset_eV": -2.24, "work_of_separation_J_per_m2": 0.68, "shortest_distance_across_A": 2.47, "interface_dipole_eV": -0.14, "alignment": "between types I and II, as the two valence edges are nearly level"}, "standard_errors": {}, "definitions": {"valence_offset_eV": "The film's valence edge less the substrate's.", "conduction_offset_eV": "The film's conduction edge less the substrate's.", "work_of_separation_J_per_m2": "The energy to part the interface into two relaxed slabs, with the film still strained.", "shortest_distance_across_A": "The shortest distance between an atom of the substrate and one of the film.", "interface_dipole_eV": "How far joining raises the film's levels against the substrate's, from where a common vacuum level puts them."}, "search": ["the learned potential PET-MAD, with D3's dispersion, relaxed 32 placings, and has a work of separation of 0.85 J/m² for this one", "ZnAl₂S₄(111) is made neutral by a partly filled outer plane, and ends, before relaxing and in 2 cells of its face, in Al, Zn₂ at 0.7 Å, S₈ at 1.5 Å, Al₆ at 2.9 Å", "PtS₂ ends, before relaxing and in one cell of its face, in S, Pt at 1.2 Å, S at 2.5 Å"], "other_endings": [], "bonding": "shortest distance across 2.47 Å (S–Zn, the film's atom first); contacts within 1.17 times their covalent radii and 0.7 Å of both atoms' shortest: S–Zn 2.3 per nm² at 2.47–2.62 Å, S–Al 3.5 per nm² at 2.60–2.61 Å, Pt–Al 1.2 per nm² at 2.99 Å", "structure": {"cell_A": [[-3.529, 6.113, 0.0], [-10.587, -6.113, 0.0], [0.0, 0.0, 60.48]], "symbols": "Al Zn Zn S S S S S S S S Al Al Al Al Al Al S S S S S S S S Zn Zn Al Al Zn Zn S S S S S S S S Al Al Al Al Al Al S S S S S S S S Zn Zn Al Al Zn Zn S S S S S S S S Al Al Al Al Al Al S S S S S S S S Zn Zn Al Al Zn Zn S S S S S S S S Al Al Al Al Al Al S S S S S S S S Zn Zn Al S Pt S S Pt S S Pt S S Pt S S Pt S S Pt S S Pt S S Pt S S Pt S S Pt S S Pt S S Pt S S Pt S S Pt S S Pt S S Pt S S Pt S S Pt S S Pt S S Pt S S Pt S S Pt S S Pt S S Pt S S Pt S S Pt S S Pt S S Pt S S Pt S S Pt S S Pt S S Pt S S Pt S S Pt S S Pt S S Pt S S Pt S S Pt S S Pt S S Pt S", "substrate_atoms": 112, "positions_from_the_learned_potential_A": [[-7.09, 4.05, 6.8], [-10.84, 1.89, 7.67], [-3.34, 2.14, 7.45], [-8.98, -2.91, 7.57], [-8.78, 3.07, 7.69], [-10.54, -0.21, 7.57], [-5.38, 3.07, 7.68], [-12.11, -2.92, 7.53], [-3.55, -0.08, 7.68], [-3.55, 6.1, 7.75], [-7.03, 0.0, 7.79], [-5.42, -0.99, 9.16], [-5.15, 5.18, 9.15], [-7.1, 1.9, 9.16], [-12.31, -1.0, 8.93], [-8.85, -1.03, 8.97], [-10.55, -4.05, 8.93], [-7.05, 4.08, 10.29], [-10.59, -2.04, 10.33], [-8.73, 0.92, 10.5], [-12.49, 0.94, 10.44], [-7.09, -1.91, 10.49], [-1.63, 0.99, 10.47], [-5.39, 0.96, 10.5], [-3.49, 4.2, 10.47], [-7.12, -4.11, 11.26], [-3.49, 2.06, 11.27], [-0.0, 0.0, 11.95], [-7.06, 0.0, 11.95], [-3.53, -2.04, 12.67], [-10.59, -2.04, 12.67], [-5.42, -0.94, 13.44], [-1.63, -0.94, 13.44], [-7.06, 1.89, 13.44], [-12.48, -0.94, 13.44], [-8.69, -0.94, 13.44], [-10.59, -4.22, 13.44], [-7.06, -4.08, 13.55], [-3.53, 2.04, 13.55], [-1.76, 1.02, 14.83], [-8.82, -5.09, 14.83], [-3.53, 4.08, 14.83], [-8.82, 1.02, 14.83], [-5.29, 1.02, 14.83], [-7.06, -2.04, 14.83], [-0.0, 0.0, 16.11], [-7.06, 0.0, 16.11], [-5.16, 2.98, 16.22], [-5.42, -3.13, 16.22], [-3.53, 0.15, 16.22], [-8.69, -3.13, 16.22], [-1.89, 2.98, 16.22], [-10.59, 0.15, 16.22], [-3.53, -2.04, 16.99], [-10.59, -2.04, 16.99], [-7.06, -4.08, 17.71], [-3.53, 2.04, 17.71], [-0.0, 0.0, 18.43], [-7.06, 0.0, 18.43], [-1.89, 1.09, 19.2], [-8.69, -5.02, 19.2], [-3.53, 3.93, 19.2], [-8.95, 1.09, 19.2], [-5.16, 1.09, 19.2], [-7.06, -2.19, 19.2], [-3.53, -2.04, 19.31], [-10.59, -2.04, 19.31], [-8.82, -3.06, 20.59], [-5.29, -3.06, 20.59], [-10.59, 0.0, 20.59], [-5.29, 3.06, 20.59], [-1.76, 3.06, 20.59], [-3.53, -0.0, 20.59], [-7.06, -4.08, 21.87], [-3.53, 2.04, 21.87], [-12.22, -1.09, 21.98], [-1.89, -1.09, 21.98], [-10.59, -3.93, 21.98], [-5.16, -1.09, 21.98], [-8.95, -1.09, 21.98], [-7.06, 2.19, 21.98], [-0.0, 0.0, 22.75], [-7.06, 0.0, 22.75], [-3.53, -2.04, 23.47], [-10.59, -2.04, 23.47], [-7.09, -4.09, 24.19], [-3.49, 2.06, 24.21], [-8.96, -3.01, 24.93], [-8.71, 3.12, 24.91], [-10.61, -0.14, 24.93], [-5.41, 3.15, 24.93], [-12.21, -2.98, 24.96], [-3.51, -0.14, 24.93], [-14.12, 0.0, 25.08], [-7.06, -0.0, 25.06], [-5.21, -1.05, 26.3], [-1.75, -1.01, 26.46], [-7.04, 2.12, 26.3], [-12.36, -1.03, 26.46], [-8.91, -1.07, 26.3], [-10.6, -4.07, 26.46], [-7.08, 4.06, 27.63], [-10.56, -2.02, 27.66], [-8.7, 0.96, 27.67], [-8.96, -5.17, 27.75], [-7.05, -1.9, 27.67], [-1.62, 0.92, 27.78], [-5.41, 0.95, 27.68], [-3.54, 4.25, 27.78], [-7.12, -4.11, 28.23], [-3.45, 2.08, 28.04], [-7.06, 0.0, 28.95], [-8.8, 1.03, 53.68], [-7.03, 0.01, 52.42], [-8.8, -1.01, 51.19], [-8.81, 1.03, 48.54], [-7.04, 0.01, 47.3], [-8.81, -1.01, 46.06], [-8.81, 1.03, 43.39], [-7.04, 0.01, 42.15], [-8.81, -1.01, 40.91], [-8.81, 1.03, 38.24], [-7.04, 0.01, 37.0], [-8.81, -1.01, 35.75], [-8.82, 1.05, 33.11], [-7.05, 0.0, 31.93], [-8.78, -1.0, 30.6], [-10.56, -2.03, 53.68], [-8.8, -3.05, 52.42], [-10.56, -4.07, 51.19], [-10.57, -2.03, 48.54], [-8.81, -3.05, 47.3], [-10.57, -4.07, 46.06], [-10.57, -2.03, 43.39], [-8.81, -3.05, 42.15], [-10.57, -4.07, 40.91], [-10.57, -2.03, 38.24], [-8.81, -3.05, 37.0], [-10.57, -4.07, 35.75], [-10.58, -2.04, 33.04], [-8.82, -3.07, 31.82], [-10.57, -4.07, 30.54], [-7.03, -2.03, 53.68], [-8.8, 3.06, 52.42], [-10.56, 2.04, 51.19], [-7.05, -2.03, 48.54], [-5.28, -3.05, 47.3], [-10.57, 2.05, 46.06], [-7.05, -2.03, 43.39], [-5.28, -3.05, 42.15], [-10.57, 2.05, 40.91], [-7.05, -2.03, 38.24], [-5.28, -3.05, 37.0], [-10.57, 2.05, 35.75], [-7.03, -2.06, 33.11], [-8.83, 3.04, 31.82], [-10.59, 2.03, 30.63], [-12.33, 1.03, 53.68], [-10.56, 0.01, 52.42], [-12.33, -1.01, 51.19], [-8.81, -5.08, 48.54], [-10.57, 0.01, 47.3], [-12.34, -1.01, 46.06], [-8.81, -5.08, 43.39], [-10.57, 0.01, 42.15], [-12.34, -1.01, 40.91], [-8.81, -5.08, 38.24], [-10.57, 0.01, 37.0], [-12.34, -1.01, 35.75], [-12.36, 1.01, 33.04], [-10.59, -0.0, 31.82], [-12.33, -1.01, 30.55], [-3.51, 4.08, 53.68], [-12.33, -3.05, 52.42], [-3.51, 2.04, 51.19], [-3.52, 4.08, 48.54], [-12.34, -3.05, 47.3], [-3.51, 2.05, 46.06], [-3.52, 4.08, 43.39], [-12.34, -3.05, 42.15], [-3.51, 2.05, 40.91], [-3.52, 4.08, 38.24], [-12.34, -3.05, 37.0], [-3.51, 2.05, 35.75], [-3.54, 4.08, 33.02], [-12.32, -3.05, 31.8], [-3.5, 2.05, 30.59], [-5.27, 1.03, 53.68], [-3.5, 0.01, 52.42], [-5.27, -1.01, 51.19], [-5.28, 1.03, 48.54], [-3.51, 0.01, 47.3], [-5.28, -1.01, 46.06], [-5.28, 1.03, 43.39], [-3.51, 0.01, 42.15], [-5.28, -1.01, 40.91], [-5.28, 1.03, 38.24], [-3.51, 0.01, 37.0], [-5.28, -1.01, 35.75], [-5.25, 1.04, 33.1], [-3.51, 0.01, 31.79], [-5.33, -1.0, 30.59], [-1.74, 1.03, 53.68], [-14.09, 0.01, 52.42], [-5.27, 5.1, 51.19], [-1.75, 1.03, 48.54], [-10.57, -6.1, 47.3], [-5.28, 5.1, 46.06], [-1.75, 1.03, 43.39], [-10.57, -6.1, 42.15], [-5.28, 5.1, 40.91], [-1.75, 1.03, 38.24], [-10.57, -6.1, 37.0], [-5.28, 5.1, 35.75], [-1.76, 1.0, 33.02], [-14.11, -0.0, 31.78], [-5.28, 5.1, 30.54], [-7.03, 4.08, 53.68], [-5.27, 3.06, 52.42], [-7.03, 2.04, 51.19], [-3.52, -2.03, 48.54], [-5.28, 3.07, 47.3], [-7.04, 2.05, 46.06], [-3.52, -2.03, 43.39], [-5.28, 3.07, 42.15], [-7.04, 2.05, 40.91], [-3.52, -2.03, 38.24], [-5.28, 3.07, 37.0], [-7.04, 2.05, 35.75], [-7.04, 4.08, 33.02], [-5.27, 3.06, 31.79], [-7.06, 1.99, 30.58]], "relaxed_positions_A": [[-7.09, 4.05, 6.8], [-10.84, 1.89, 7.67], [-3.34, 2.14, 7.45], [-8.98, -2.91, 7.57], [-8.78, 3.07, 7.69], [-10.54, -0.21, 7.57], [-5.38, 3.07, 7.68], [-12.11, -2.92, 7.53], [-3.55, -0.08, 7.68], [-3.55, 6.1, 7.75], [-7.03, 0.0, 7.79], [-5.42, -0.99, 9.16], [-5.15, 5.18, 9.15], [-7.1, 1.9, 9.16], [-12.31, -1.0, 8.93], [-8.85, -1.03, 8.97], [-10.55, -4.05, 8.93], [-7.05, 4.08, 10.29], [-10.59, -2.04, 10.33], [-8.73, 0.92, 10.5], [-12.49, 0.94, 10.44], [-7.09, -1.91, 10.49], [-1.63, 0.99, 10.47], [-5.39, 0.96, 10.5], [-3.49, 4.2, 10.47], [-7.12, -4.11, 11.26], [-3.49, 2.06, 11.27], [0.0, 0.0, 11.95], [-7.06, 0.0, 11.95], [-3.53, -2.04, 12.67], [-10.59, -2.04, 12.67], [-5.42, -0.94, 13.44], [-1.63, -0.94, 13.44], [-7.06, 1.89, 13.44], [-12.48, -0.94, 13.44], [-8.69, -0.94, 13.44], [-10.59, -4.22, 13.44], [-7.06, -4.08, 13.55], [-3.53, 2.04, 13.55], [-1.76, 1.02, 14.83], [-8.82, -5.09, 14.83], [-3.53, 4.08, 14.83], [-8.82, 1.02, 14.83], [-5.29, 1.02, 14.83], [-7.06, -2.04, 14.83], [0.0, 0.0, 16.11], [-7.06, 0.0, 16.11], [-5.16, 2.98, 16.22], [-5.42, -3.13, 16.22], [-3.53, 0.15, 16.22], [-8.69, -3.13, 16.22], [-1.89, 2.98, 16.22], [-10.59, 0.15, 16.22], [-3.53, -2.04, 16.99], [-10.59, -2.04, 16.99], [-7.06, -4.08, 17.71], [-3.53, 2.04, 17.71], [0.0, 0.0, 18.43], [-7.06, 0.0, 18.43], [-1.89, 1.09, 19.2], [-8.69, -5.02, 19.2], [-3.53, 3.93, 19.2], [-8.95, 1.09, 19.2], [-5.16, 1.09, 19.2], [-7.06, -2.19, 19.2], [-3.53, -2.04, 19.31], [-10.59, -2.04, 19.31], [-8.82, -3.06, 20.59], [-5.29, -3.06, 20.59], [-10.59, 0.0, 20.59], [-5.29, 3.06, 20.59], [-1.76, 3.06, 20.59], [-3.53, 0.0, 20.59], [-7.06, -4.08, 21.87], [-3.53, 2.04, 21.87], [-12.22, -1.09, 21.98], [-1.89, -1.09, 21.98], [-10.59, -3.93, 21.98], [-5.16, -1.09, 21.98], [-8.95, -1.09, 21.98], [-7.06, 2.19, 21.98], [0.0, 0.0, 22.75], [-7.06, 0.0, 22.75], [-3.53, -2.04, 23.47], [-10.59, -2.04, 23.47], [-7.09, -4.09, 24.17], [-3.5, 2.06, 24.19], [-8.96, -3.01, 24.95], [-8.72, 3.12, 24.93], [-10.61, -0.14, 24.95], [-5.4, 3.15, 24.96], [-12.21, -2.98, 24.99], [-3.5, -0.14, 24.96], [-14.11, 0.0, 25.12], [-7.06, 0.0, 25.08], [-5.21, -1.05, 26.29], [-1.76, -1.02, 26.46], [-7.04, 2.12, 26.29], [-12.35, -1.03, 26.46], [-8.91, -1.07, 26.29], [-10.6, -4.07, 26.46], [-7.09, 4.06, 27.67], [-10.55, -2.02, 27.69], [-8.69, 0.95, 27.68], [-8.97, -5.18, 27.8], [-7.05, -1.89, 27.68], [-1.6, 0.91, 27.83], [-5.41, 0.95, 27.69], [-3.54, 4.27, 27.83], [-7.11, -4.11, 28.15], [-3.43, 2.09, 27.95], [-7.05, 0.0, 28.93], [-8.82, 1.01, 53.72], [-7.06, -0.01, 52.47], [-8.82, -1.03, 51.24], [-8.83, 1.01, 48.59], [-7.07, -0.01, 47.35], [-8.83, -1.03, 46.1], [-8.83, 1.01, 43.43], [-7.07, -0.01, 42.19], [-8.83, -1.03, 40.95], [-8.83, 1.01, 38.28], [-7.07, -0.01, 37.04], [-8.83, -1.03, 35.8], [-8.83, 1.04, 33.1], [-7.05, -0.0, 31.91], [-8.8, -1.01, 30.59], [-10.59, -2.05, 53.72], [-8.82, -3.07, 52.47], [-10.59, -4.08, 51.24], [-10.6, -2.04, 48.59], [-8.83, -3.06, 47.35], [-10.6, -4.08, 46.1], [-10.6, -2.04, 43.43], [-8.83, -3.06, 42.19], [-10.6, -4.08, 40.95], [-10.6, -2.04, 38.28], [-8.83, -3.06, 37.04], [-10.6, -4.08, 35.8], [-10.6, -2.05, 33.01], [-8.83, -3.07, 31.8], [-10.58, -4.07, 30.5], [-7.06, -2.05, 53.72], [-8.82, 3.05, 52.47], [-10.59, 2.03, 51.24], [-7.07, -2.04, 48.59], [-5.3, -3.06, 47.35], [-10.6, 2.03, 46.1], [-7.07, -2.04, 43.43], [-5.3, -3.06, 42.19], [-10.6, 2.03, 40.95], [-7.07, -2.04, 38.28], [-5.3, -3.06, 37.04], [-10.6, 2.03, 35.8], [-7.04, -2.06, 33.1], [-8.84, 3.04, 31.82], [-10.59, 2.03, 30.61], [-12.35, 1.01, 53.72], [-10.59, -0.01, 52.47], [-12.35, -1.03, 51.24], [-8.83, -5.1, 48.59], [-10.6, -0.01, 47.35], [-12.36, -1.03, 46.1], [-8.83, -5.1, 43.43], [-10.6, -0.01, 42.19], [-12.36, -1.03, 40.95], [-8.83, -5.1, 38.28], [-10.6, -0.01, 37.04], [-12.36, -1.03, 35.8], [-12.38, 1.0, 33.01], [-10.6, -0.0, 31.8], [-12.34, -1.02, 30.5], [-3.53, 4.07, 53.72], [-12.35, -3.07, 52.47], [-3.53, 2.03, 51.24], [-3.54, 4.07, 48.59], [-12.36, -3.06, 47.35], [-3.54, 2.03, 46.1], [-3.54, 4.07, 43.43], [-12.36, -3.06, 42.19], [-3.54, 2.03, 40.95], [-3.54, 4.07, 38.28], [-12.36, -3.06, 37.04], [-3.54, 2.03, 35.8], [-3.54, 4.09, 33.0], [-12.34, -3.05, 31.77], [-3.52, 2.04, 30.57], [-5.29, 1.01, 53.72], [-3.53, -0.01, 52.47], [-5.29, -1.03, 51.24], [-5.3, 1.01, 48.59], [-3.54, -0.01, 47.35], [-5.3, -1.03, 46.1], [-5.3, 1.01, 43.43], [-3.54, -0.01, 42.19], [-5.3, -1.03, 40.95], [-5.3, 1.01, 38.28], [-3.54, -0.01, 37.04], [-5.3, -1.03, 35.8], [-5.26, 1.03, 33.1], [-3.51, 0.01, 31.79], [-5.32, -1.01, 30.58], [-1.77, 1.01, 53.72], [-14.12, -0.01, 52.47], [-5.29, 5.08, 51.24], [-1.78, 1.01, 48.59], [-10.6, -6.12, 47.35], [-5.3, 5.09, 46.1], [-1.78, 1.01, 43.43], [-10.6, -6.12, 42.19], [-5.3, 5.09, 40.95], [-1.78, 1.01, 38.28], [-10.6, -6.12, 37.04], [-5.3, 5.09, 35.8], [-1.75, 1.0, 33.0], [-14.12, -0.0, 31.74], [-5.3, 5.09, 30.49], [-7.06, 4.07, 53.72], [-5.29, 3.05, 52.47], [-7.06, 2.03, 51.24], [-3.54, -2.04, 48.59], [-5.3, 3.05, 47.35], [-7.07, 2.03, 46.1], [-3.54, -2.04, 43.43], [-5.3, 3.05, 42.19], [-7.07, 2.03, 40.95], [-3.54, -2.04, 38.28], [-5.3, 3.05, 37.04], [-7.07, 2.03, 35.8], [-7.04, 4.08, 33.03], [-5.28, 3.06, 31.79], [-7.06, 2.01, 30.58]], "largest_force_eV_per_A": 0.017}, "notes_on_the_results": {"warnings": ["Alone, the slab of ZnAl₂S₄ has states deep in its gap, as a face that isn't fully reconstructed does. Its bare levels, the dipole and the work may therefore be far from a real surface's, and so may the line-up where the crystals hardly bond."]}, "run_times": ["structure search with the learned potential PET-MAD and D3 (232 atoms): 858 s on 16 vCPUs (AMD EPYC).", "r²SCAN+rVV10 potentials and edges of a bulk crystal in our DFT code, 2 runs (3 to 14 atoms): 4 to 11 s each on 16 vCPUs (AMD EPYC, Intel Xeon).", "HSE06 band edges of a bulk crystal in our DFT code, 2 runs (3 to 14 atoms): 6 to 12 s each on 16 vCPUs (AMD EPYC, Intel Xeon).", "r²SCAN+rVV10 relaxation of a slab in our DFT code, 3 runs (112 to 232 atoms): 56 to 659 s each on 16 vCPUs (AMD EPYC, Intel Xeon).", "r²SCAN+rVV10 single point of a slab in our DFT code, 3 runs (112 to 232 atoms): 72 to 690 s each on 16 vCPUs (Intel Xeon)."]}